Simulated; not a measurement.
{"series": "Selective deposition: MoO₂(acac)₂ [bis(acetylacetonato)dioxomolybdenum] on a layer of SiMe₃(NMe₂) [(dimethylamino)trimethylsilane] on each surface", "what_changes": "the surface", "about": "These values are gathered from the members' own records, and the series may have further members that aren't given here. A pair of members is compared in the methods that have both. The methods disagree on it if two put it in opposite orders, each by more than any stated margin, and it's otherwise too close to tell if one is within that margin. Signs are counted likewise. A percentage is null where the mean size is within the margin. Agreement between methods doesn't show that they're right.", "quantities": [{"quantity": "the whole precursor's adsorption energy on the full layer, in eV", "methods_and_checks": ["Plane-wave PAW DFT on slabs in the DFT code. Learned potentials proposed the structures, r²SCAN+rVV10 converged them, and any other method is a single point on those. Energies have no zero-point terms. Each member has the fastest of its searched reactions, by transition-state theory at 250 °C and 10 Pa, so the sort can change along the series. A product can fall back until its by-product leaves, or until a further step uses it up, which is assumed to take a second. An H atom that splits off an arriving molecule on a metal is assumed not to return. The layer is one packing in a small periodic cell, on an ideal slab, and a missing molecule repeats in every cell. A real layer has a range of gaps, and boundaries and dirt, and can spread aside to make room. A co-reactant can also change it, as by hydrolysing a silane's remaining ligands. So these numbers don't say whether a real film grows. No barrier in a layer has been checked against a measurement. Forty cases on layers were searched again, from another seed and with twice the effort. In r²SCAN+rVV10, 76 bound states moved by 0.06 eV on average (5% of the binding), and three were lower by 0.2 to 0.9 eV. 126 reactions' tops moved by 0.15 eV (13% of their mean distance from the gas's level): 12 were lower by 0.2 to 1.3 eV, and 14 higher by 0.2 to 1.0. So the fastest rate at 250 °C moved over a hundredfold on 17 of 75 faces. Both searches share their potentials and their rules for sites, and can miss the same path. These are calculated steps on ideal slabs, and no forecast of whether or where a film grows, even where the methods agree. A rule that we built on such steps called 22 of 50 published cases of selective deposition rightly (44%), where always saying “no selectivity” gets 25."], "members": [{"member": "bare Mo(110)", "r²SCAN+rVV10": -3.69, "rev-vdW-DF2": -2.88, "optB88-vdW": -3.23}, {"member": "bare W(110)", "r²SCAN+rVV10": -2.66, "rev-vdW-DF2": -2.08, "optB88-vdW": -2.48}]}, {"quantity": "the energy of the fastest reaction's top on the full layer, from the reactants, in eV", "methods_and_checks": ["Plane-wave PAW DFT on slabs in the DFT code. Learned potentials proposed the structures, r²SCAN+rVV10 converged them, and any other method is a single point on those. Energies have no zero-point terms. Each member has the fastest of its searched reactions, by transition-state theory at 250 °C and 10 Pa, so the sort can change along the series. A product can fall back until its by-product leaves, or until a further step uses it up, which is assumed to take a second. An H atom that splits off an arriving molecule on a metal is assumed not to return. The layer is one packing in a small periodic cell, on an ideal slab, and a missing molecule repeats in every cell. A real layer has a range of gaps, and boundaries and dirt, and can spread aside to make room. A co-reactant can also change it, as by hydrolysing a silane's remaining ligands. So these numbers don't say whether a real film grows. No barrier in a layer has been checked against a measurement. Forty cases on layers were searched again, from another seed and with twice the effort. In r²SCAN+rVV10, 76 bound states moved by 0.06 eV on average (5% of the binding), and three were lower by 0.2 to 0.9 eV. 126 reactions' tops moved by 0.15 eV (13% of their mean distance from the gas's level): 12 were lower by 0.2 to 1.3 eV, and 14 higher by 0.2 to 1.0. So the fastest rate at 250 °C moved over a hundredfold on 17 of 75 faces. Both searches share their potentials and their rules for sites, and can miss the same path. These are calculated steps on ideal slabs, and no forecast of whether or where a film grows, even where the methods agree. A rule that we built on such steps called 22 of 50 published cases of selective deposition rightly (44%), where always saying “no selectivity” gets 25."], "members": [{"member": "bare Mo(110)", "note": "MoO₂(acac)₂ → C₁₀H₁₃MoO₆* + H*, by C–H scission. Somewhere on its path inhibitors have moved across the face, with no barrier calculated for that.", "r²SCAN+rVV10": -3.23, "rev-vdW-DF2": -2.58, "optB88-vdW": -2.77}, {"member": "bare W(110)", "note": "MoO₂(acac)₂ → MoO(acac)₂* + O*. Somewhere on its path inhibitors have moved across the face, with no barrier calculated for that.", "r²SCAN+rVV10": -2.07, "rev-vdW-DF2": -1.32, "optB88-vdW": -1.62}]}, {"quantity": "the whole precursor's adsorption energy on the layer with one molecule missing, in eV", "methods_and_checks": ["Plane-wave PAW DFT on slabs in the DFT code. Learned potentials proposed the structures, r²SCAN+rVV10 converged them, and any other method is a single point on those. Energies have no zero-point terms. Each member has the fastest of its searched reactions, by transition-state theory at 250 °C and 10 Pa, so the sort can change along the series. A product can fall back until its by-product leaves, or until a further step uses it up, which is assumed to take a second. An H atom that splits off an arriving molecule on a metal is assumed not to return. The layer is one packing in a small periodic cell, on an ideal slab, and a missing molecule repeats in every cell. A real layer has a range of gaps, and boundaries and dirt, and can spread aside to make room. A co-reactant can also change it, as by hydrolysing a silane's remaining ligands. So these numbers don't say whether a real film grows. No barrier in a layer has been checked against a measurement. Forty cases on layers were searched again, from another seed and with twice the effort. In r²SCAN+rVV10, 76 bound states moved by 0.06 eV on average (5% of the binding), and three were lower by 0.2 to 0.9 eV. 126 reactions' tops moved by 0.15 eV (13% of their mean distance from the gas's level): 12 were lower by 0.2 to 1.3 eV, and 14 higher by 0.2 to 1.0. So the fastest rate at 250 °C moved over a hundredfold on 17 of 75 faces. Both searches share their potentials and their rules for sites, and can miss the same path. These are calculated steps on ideal slabs, and no forecast of whether or where a film grows, even where the methods agree. A rule that we built on such steps called 22 of 50 published cases of selective deposition rightly (44%), where always saying “no selectivity” gets 25."], "members": [{"member": "bare Mo(110)", "r²SCAN+rVV10": -5.73, "rev-vdW-DF2": -5.1, "optB88-vdW": -5.21}, {"member": "bare W(110)", "r²SCAN+rVV10": -5.6, "rev-vdW-DF2": -4.56, "optB88-vdW": -4.69}]}, {"quantity": "the energy of the fastest reaction's top on the layer with one molecule missing, from the reactants, in eV", "methods_and_checks": ["Plane-wave PAW DFT on slabs in the DFT code. Learned potentials proposed the structures, r²SCAN+rVV10 converged them, and any other method is a single point on those. Energies have no zero-point terms. Each member has the fastest of its searched reactions, by transition-state theory at 250 °C and 10 Pa, so the sort can change along the series. A product can fall back until its by-product leaves, or until a further step uses it up, which is assumed to take a second. An H atom that splits off an arriving molecule on a metal is assumed not to return. The layer is one packing in a small periodic cell, on an ideal slab, and a missing molecule repeats in every cell. A real layer has a range of gaps, and boundaries and dirt, and can spread aside to make room. A co-reactant can also change it, as by hydrolysing a silane's remaining ligands. So these numbers don't say whether a real film grows. No barrier in a layer has been checked against a measurement. Forty cases on layers were searched again, from another seed and with twice the effort. In r²SCAN+rVV10, 76 bound states moved by 0.06 eV on average (5% of the binding), and three were lower by 0.2 to 0.9 eV. 126 reactions' tops moved by 0.15 eV (13% of their mean distance from the gas's level): 12 were lower by 0.2 to 1.3 eV, and 14 higher by 0.2 to 1.0. So the fastest rate at 250 °C moved over a hundredfold on 17 of 75 faces. Both searches share their potentials and their rules for sites, and can miss the same path. These are calculated steps on ideal slabs, and no forecast of whether or where a film grows, even where the methods agree. A rule that we built on such steps called 22 of 50 published cases of selective deposition rightly (44%), where always saying “no selectivity” gets 25."], "members": [{"member": "bare Mo(110)", "note": "MoO₂(acac)₂ → C₁₀H₁₃MoO₆* + H*, by C–H scission.", "r²SCAN+rVV10": -5.53, "rev-vdW-DF2": -4.92, "optB88-vdW": -4.99}, {"member": "bare W(110)", "note": "MoO₂(acac)₂ → C₁₀H₁₃MoO₆* + H*, by C–H scission.", "r²SCAN+rVV10": -5.33, "rev-vdW-DF2": -4.31, "optB88-vdW": -4.39}]}]}